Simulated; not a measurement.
{"series": "Pairs of N on a site of O with a defect on a site of In in bixbyite In2O3, at the charge +3", "what_changes": "the partner", "about": "These values are gathered from the members' own records, and the series may have further members that aren't given here. A pair of members is compared in the methods that have both. The methods disagree on it if two put it in opposite orders, each by more than any stated margin, and it's otherwise too close to tell if one is within that margin. Signs are counted likewise. A percentage is null where the mean size is within the margin. Agreement between methods doesn't show that they're right.", "quantities": [{"quantity": "the relaxation volume with the Fermi level tied to the conduction band's edge, in Å³", "methods_and_checks": ["Plane-wave PAW DFT, from supercells' stresses, with each method on its own lattice. Against measurements, and as a share of their mean size, HSE06 missed the volumes of 12 dopants in Si, Ge, GaAs and diamond by 20% on average, the pressure shifts of 16 levels in Si, Ge, GaAs and InP by 19%, and the traceless dipoles of 6 defects in Si and diamond by 26%, with every clear sign right. Most of those levels' shifts are largely the band's own. No other host was checked, and so no oxide or nitride."], "members": [{"member": "Ge on a site of In", "note": "This volume probably depends on the supercell.", "HSE06": 22.2, "DD-r²SCAN": 20.8, "r²SCAN": 20.7}, {"member": "Si on a site of In", "note": "This volume probably depends on the supercell.", "HSE06": 18.1, "DD-r²SCAN": 16.8, "r²SCAN": 16.5}, {"member": "Ti on a site of In", "note": "This volume probably depends on the supercell.", "HSE06": 21.5, "DD-r²SCAN": 20.4, "r²SCAN": 19.9}, {"member": "Zn on a site of In", "HSE06": 29.1, "DD-r²SCAN": 27.2, "r²SCAN": 26.9}], "agreement": {"margin": 0.7, "all methods": {"on_each_member's_sign": {"agree": 4, "disagree": 0}, "on_each_pair's_order": {"agree": 5, "disagree": 0, "too_close_to_tell": 1}}, "DD-r²SCAN against HSE06": {"on_each_member's_sign": {"agree": 4, "disagree": 0}, "on_each_pair's_order": {"agree": 5, "disagree": 0, "too_close_to_tell": 1}, "mean_difference": -1.43, "mean_absolute_difference_as_percent_of_the_mean_size": 6.3, "mean_absolute_difference_in_changes_between_members_as_percent_of_their_mean_size": 7.4}, "r²SCAN against HSE06": {"on_each_member's_sign": {"agree": 4, "disagree": 0}, "on_each_pair's_order": {"agree": 5, "disagree": 0, "too_close_to_tell": 1}, "mean_difference": -1.73, "mean_absolute_difference_as_percent_of_the_mean_size": 7.6, "mean_absolute_difference_in_changes_between_members_as_percent_of_their_mean_size": 6.2}}}]}